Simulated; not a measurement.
{"series": "O replaced by 2 X (4.7 per nm², or 1 for each (1×1) cell of the unreconstructed face), on bare rutile SnO₂(110)", "what_changes": "the halogen X", "about": "These values are gathered from the members' own records, and the series may have further members that aren't given here. A pair of members is compared in the methods that have both. The methods disagree on it if two put it in opposite orders, each by more than any stated margin, and it's otherwise too close to tell if one is within that margin. Signs are counted likewise. A percentage is null where the mean size is within the margin. Agreement between methods doesn't show that they're right.", "quantities": [{"quantity": "the mean energy of O(surface) + 2 HX(g) → 2 X(surface) + H₂O(g), in eV", "methods_and_checks": ["r²SCAN+rVV10, on the lowest structures that a search on learned potentials and DFT's relaxations found. A mean or a change counts from the starting surface. RPBE, rev-vdW-DF2 and HSE06 are single points on the r²SCAN+rVV10 structures and lattice, and of those only rev-vdW-DF2 has dispersion. The cell keeps the untreated lattice, so a modified layer can be strained. Energies have no zero-point, thermal or spin–orbit terms, and none is a barrier. These values haven't been checked against measurements."], "members": [{"member": "F", "note": "The added atoms lie on the surface, and break none of its back bonds.", "r²SCAN+rVV10": -1.85, "RPBE": -1.17, "rev-vdW-DF2": -1.47, "HSE06": -1.54}, {"member": "Cl", "note": "The added atoms lie on the surface, and break none of its back bonds. Its own record lists a doubt.", "r²SCAN+rVV10": -1.77, "RPBE": -0.72, "rev-vdW-DF2": -1.5, "HSE06": -1.42}, {"member": "Br", "note": "The added atoms lie on the surface, and break none of its back bonds. Its own record lists a doubt.", "r²SCAN+rVV10": -1.59, "RPBE": -0.44, "rev-vdW-DF2": -1.37, "HSE06": -1.16}], "agreement": {"margin": 0.03, "all methods": {"on_each_member's_sign": {"agree": 3, "disagree": 0}, "on_each_pair's_order": {"agree": 2, "disagree": 0, "too_close_to_tell": 1}}, "RPBE against r²SCAN+rVV10": {"on_each_member's_sign": {"agree": 3, "disagree": 0}, "on_each_pair's_order": {"agree": 3, "disagree": 0}, "mean_difference": 0.96, "mean_absolute_difference_as_percent_of_the_mean_size": 55.3, "mean_absolute_difference_in_changes_between_members_as_percent_of_their_mean_size": 180.8}, "rev-vdW-DF2 against r²SCAN+rVV10": {"on_each_member's_sign": {"agree": 3, "disagree": 0}, "on_each_pair's_order": {"agree": 2, "disagree": 0, "too_close_to_tell": 1}, "mean_difference": 0.29, "mean_absolute_difference_as_percent_of_the_mean_size": 16.7, "mean_absolute_difference_in_changes_between_members_as_percent_of_their_mean_size": 61.5}, "HSE06 against r²SCAN+rVV10": {"on_each_member's_sign": {"agree": 3, "disagree": 0}, "on_each_pair's_order": {"agree": 3, "disagree": 0}, "mean_difference": 0.363, "mean_absolute_difference_as_percent_of_the_mean_size": 20.9, "mean_absolute_difference_in_changes_between_members_as_percent_of_their_mean_size": 46.2}}}, {"quantity": "the rise of the vacuum level over the slab's inside, in eV", "methods_and_checks": ["r²SCAN+rVV10, on the lowest structures that a search on learned potentials and DFT's relaxations found. A mean or a change counts from the starting surface. RPBE, rev-vdW-DF2 and HSE06 are single points on the r²SCAN+rVV10 structures and lattice, and of those only rev-vdW-DF2 has dispersion. The cell keeps the untreated lattice, so a modified layer can be strained. Energies have no zero-point, thermal or spin–orbit terms, and none is a barrier. These values haven't been checked against measurements."], "members": [{"member": "F", "r²SCAN+rVV10": 1.6, "RPBE": 1.65, "rev-vdW-DF2": 1.61, "HSE06": 1.67}, {"member": "Cl", "note": "Its own record lists a doubt.", "r²SCAN+rVV10": 0.29, "RPBE": 0.11, "rev-vdW-DF2": -0.17, "HSE06": 0.32}, {"member": "Br", "note": "Its own record lists a doubt.", "r²SCAN+rVV10": -0.69, "RPBE": -0.76, "rev-vdW-DF2": -1.0, "HSE06": -0.77}], "agreement": {"margin": 0.03, "all methods": {"on_each_member's_sign": {"agree": 2, "disagree": 1}, "on_each_pair's_order": {"agree": 3, "disagree": 0}}, "RPBE against r²SCAN+rVV10": {"on_each_member's_sign": {"agree": 3, "disagree": 0}, "on_each_pair's_order": {"agree": 3, "disagree": 0}, "mean_difference": -0.0667, "mean_absolute_difference_as_percent_of_the_mean_size": 11.6, "mean_absolute_difference_in_changes_between_members_as_percent_of_their_mean_size": 10.0}, "rev-vdW-DF2 against r²SCAN+rVV10": {"on_each_member's_sign": {"agree": 2, "disagree": 1}, "on_each_pair's_order": {"agree": 3, "disagree": 0}, "mean_difference": -0.253, "mean_absolute_difference_as_percent_of_the_mean_size": 30.2, "mean_absolute_difference_in_changes_between_members_as_percent_of_their_mean_size": 20.5}, "HSE06 against r²SCAN+rVV10": {"on_each_member's_sign": {"agree": 3, "disagree": 0}, "on_each_pair's_order": {"agree": 3, "disagree": 0}, "mean_difference": 0.00667, "mean_absolute_difference_as_percent_of_the_mean_size": 7.0, "mean_absolute_difference_in_changes_between_members_as_percent_of_their_mean_size": 6.6}}}, {"quantity": "the energy to take off SnX₄(g), in eV", "methods_and_checks": ["r²SCAN+rVV10. Each value is one local removal from the lowest structure that a search found, with ligands from within 5 Å. What stays behind was only relaxed, so a value is an upper bound, and can jump by several eV between members with the atom that was within reach and how well its hole heals. All the methods share those structures, so their agreement doesn't make such a jump a trend in etching. None has been checked against a measurement. RPBE, rev-vdW-DF2 and HSE06 are single points on the r²SCAN+rVV10 structures and lattice, and of those only rev-vdW-DF2 has dispersion. The cell keeps the untreated lattice, so a modified layer can be strained. Energies have no zero-point, thermal or spin–orbit terms, and none is a barrier."], "members": [{"member": "F", "note": "Bonds cut: 4 Sn–O and 4 Sn–F. It had 2 of its 4 ligands, and took 2 from other atoms.", "r²SCAN+rVV10": 7.23, "RPBE": 3.71, "rev-vdW-DF2": 5.76, "HSE06": 5.83}, {"member": "Cl", "note": "Bonds cut: 4 Sn–Cl and 4 Sn–O. It had 2 of its 4 ligands, and took 2 from other atoms. Its own record lists a doubt.", "r²SCAN+rVV10": 4.56, "RPBE": 0.06, "rev-vdW-DF2": 3.39, "HSE06": 2.74}, {"member": "Br", "note": "Bonds cut: 4 Sn–Br and 4 Sn–O. It had 2 of its 4 ligands, and took 2 from other atoms. Its own record lists a doubt.", "r²SCAN+rVV10": 2.38, "RPBE": -2.3, "rev-vdW-DF2": 1.49, "HSE06": 0.26}], "agreement": {"margin": 0.03, "all methods": {"on_each_member's_sign": {"agree": 2, "disagree": 1}, "on_each_pair's_order": {"agree": 3, "disagree": 0}}, "RPBE against r²SCAN+rVV10": {"on_each_member's_sign": {"agree": 2, "disagree": 1}, "on_each_pair's_order": {"agree": 3, "disagree": 0}, "mean_difference": -4.23, "mean_absolute_difference_as_percent_of_the_mean_size": 89.6, "mean_absolute_difference_in_changes_between_members_as_percent_of_their_mean_size": 23.9}, "rev-vdW-DF2 against r²SCAN+rVV10": {"on_each_member's_sign": {"agree": 3, "disagree": 0}, "on_each_pair's_order": {"agree": 3, "disagree": 0}, "mean_difference": -1.18, "mean_absolute_difference_as_percent_of_the_mean_size": 24.9, "mean_absolute_difference_in_changes_between_members_as_percent_of_their_mean_size": 12.0}, "HSE06 against r²SCAN+rVV10": {"on_each_member's_sign": {"agree": 3, "disagree": 0}, "on_each_pair's_order": {"agree": 3, "disagree": 0}, "mean_difference": -1.78, "mean_absolute_difference_as_percent_of_the_mean_size": 37.7, "mean_absolute_difference_in_changes_between_members_as_percent_of_their_mean_size": 14.8}}}]}